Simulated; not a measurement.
{"formula": "ZrAtBr3", "space_group": "Cc", "property": "orbital make-up of the electronic states", "method": {"name": "r²SCAN+rVV10, with Löwdin's projections of the states", "program": "our DFT code", "known_error": "In our tests on 61 crystals, our DFT code and VASP agreed within 0.05 eV on a centre and 1 point on a share nine times in ten, but another choice of orbitals often changes a share by 10 to 60% of itself, and typically moves a centre by 0.1 eV, or by 0.3 for an early metal's d and 0.7 for a metal's p."}, "notes": ["Our DFT code projects the states on free atoms' orbitals, made orthogonal by Löwdin's method, and our own script averages over energy, so counts and shares are approximate.", "A shell's centre is the mean energy of the middle 80% of its filled states, over all its element's atoms, and its marks are the means around their 10% and 90% points. Its count includes its share of the bonds, so a formally empty shell has one too.", "Energies are from the valence-band top, and states are counted down to −17 eV. A shell may have gaps between its marks, so its centre is a mean and needn't be a level. Weight in a distant band can pull a mark far out, and the centre too.", "The shares of the highest filled and the lowest empty state are means over any states that are degenerate with them. Those within 0.3 eV can differ, since a flatter band nearby can outweigh that state.", "The rest of the states lies in shells that aren't named, such as most elements' outer s, or in no orbital, as between the atoms. Most metals' empty p shells aren't projected on, so their neighbours' counts and shares take in part of that weight.", "These states are calculated without spin–orbit coupling, which would split At 6p and Br 4p.", "The remaining notes are on the crystal's structure and ground state.", "Nearly all the compounds of At from which the hull is built are copies of like elements' compounds, so a missing competing phase is likelier than usual.", "Spin–orbit coupling, left out unless a result names it, is strong in At. In our r²SCAN tests it raised four astatides' formation energies by 0.2 eV per At atom, lowered KAtF₄'s by as much, and narrowed the astatides' gaps by up to 0.9 eV.", "The gap of a halide in r²SCAN+rVV10 is typically 25 to 35% too narrow, by our tests.", "With spin–orbit coupling a gap in r²SCAN+rVV10 is usually too narrow, so it needn't be nearer the real one than the gap without."], "structure": {"cell": {"a": 7.9, "b": 16.814, "c": 6.569, "beta": 124.72}, "sites": [["Zr", "4a", 0, 0.0752, 0], ["At", "4a", 0.2254, 0.3173, 0.4871], ["Br", "4a", 0.2316, 0.0504, 0.4865], ["Br", "4a", 0.245, 0.1727, 0.0167], ["Br", "4a", 0.2705, 0.4488, 0.0146]], "relaxed_in": "r²SCAN+rVV10", "starting_structure": "a guess, made by putting other elements into another crystal's structure, with its cell estimated from like compounds, by learned potentials and a fit to DFT's volumes"}, "values": {"filled_shells": {"Zr 4d": {"electrons_per_atom": 2.6, "centre_eV": null, "lower_mark_eV": null, "upper_mark_eV": -0.9}, "At 6p": {"electrons_per_atom": 5.1, "centre_eV": -1.02, "lower_mark_eV": -2.7, "upper_mark_eV": -0.2}, "Br 4p": {"electrons_per_atom": 5.3, "centre_eV": -2.63, "lower_mark_eV": -4.0, "upper_mark_eV": -1.3}}, "shares_within_0.3_eV_of_the_valence_band_top_percent": {"At 6p": 74, "Br 4p": 17, "Zr 4d": 8, "the rest": 1}, "shares_within_0.3_eV_of_the_conduction_band_bottom_percent": {"Zr 4d": 77, "Br 4p": 12, "At 6p": 8, "the rest": 3}, "shares_of_the_highest_filled_state_percent": {"At 6p": 74, "Br 4p": 20, "Zr 4d": 6, "the rest": 1}, "shares_of_the_lowest_empty_state_percent": {"Zr 4d": 79, "Br 4p": 13, "At 6p": 4, "the rest": 4}}, "ground_state": {"method": "r²SCAN+rVV10", "program": "our DFT code", "energy_above_hull_meV_per_atom": 10, "magnetic_order": "none"}, "notes_on_the_results": {"notes": ["Part of Zr 4d lies far down, among the s bands, which pull its lower mark down to −9.2 eV, and can pull its centre too, which comes out at −2.94 eV, so neither is given as a value."]}, "run_times": {"this_property": ["Our DFT code, r²SCAN+rVV10 single point with density of states (10 atoms, 5×5×5 k-mesh, 10×10×10 k-mesh for the density of states): 2.2 min on 16 vCPUs (Intel Xeon)."]}}